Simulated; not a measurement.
{"formula": "K2Se", "space_group": "Pnma", "property": "band gap", "method": {"name": "HSE06, without phonons or spin–orbit coupling, but for the values that name the coupling", "program": "dft", "known_error": "In our tests on 150 semiconductors to which it gave 1 to 4 eV, HSE06 missed the measured gap by 0.3 eV on average, and was up to about 1 eV too narrow in ionic ones."}, "notes": ["In our tests on 16 gaps under 4 eV, HSE06 with the coupling was 0.2 eV narrower than measured on average, and it can be 1 eV narrower in an ionic crystal."], "values": {"band_gap_eV": 2.95, "gap_type": "direct", "valence_top_at": "Γ", "conduction_bottom_at": "Γ", "least_direct_gap_eV": 2.95, "band_gap_with_spin_orbit_eV": 2.89}, "structure": {"cell": {"a": 8.115, "b": 4.999, "c": 9.813}, "sites": [["K", "4c", 0.026, 0.25, 0.1759], ["K", "4c", 0.1506, 0.25, 0.573], ["Se", "4c", 0.2501, 0.25, 0.8868]], "relaxed_in": "r²SCAN+rVV10", "starting_structure": "a guess, made by putting other elements into another crystal's structure, and relaxing or resizing it with learned potentials"}, "ground_state": {"method": "r²SCAN+rVV10", "program": "dft", "energy_above_hull_meV_per_atom": 0, "band_gap_eV": 2.54, "magnetic_order": "none"}, "notes_on_the_results": {"notes": ["The gap with spin–orbit coupling is HSE06's, less the 0.06 eV that the coupling takes from the gap in r²SCAN on this structure."]}, "run_times": {"this_property": ["HSE06 single point with band energies (12 atoms, 45 k-points, bands at 7 k-points): 43 s on 16 vCPUs (Intel Xeon).", "r²SCAN single point, 2 runs (12 atoms): 13 s (24 k-points) and 28 s (108 k-points) on 4 vCPUs (Intel Xeon).", "r²SCAN single point with band energies (12 atoms, 24 k-points, bands at 54 k-points): 7 s on 16 vCPUs (Intel Xeon).", "r²SCAN single point with band energies (12 atoms, 24 k-points, bands at 4 k-points): 9 s on 4 vCPUs (Intel Xeon).", "r²SCAN+SOC single point with band energies (12 atoms, 24 k-points, with a search for the band edges over many further k-points): 10 s on 16 vCPUs (Intel Xeon).", "Together these used 19 vCPU-minutes.", "Of these, the runs added for a study of the band edges with spin–orbit coupling (methods run: r²SCAN, r²SCAN+SOC) used 7.9 vCPU-minutes.", "A calculation may also rest on runs that weren't added for it."]}}